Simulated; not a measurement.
{"property": "energy of slip along a plane", "host": "BAs", "host_structure": "zinc-blende", "slip": "slip by 1/2[1 1 0] on (0 0 1)", "series": ["The slip by 1/2[1 1 0] on (0 0 1) in zinc-blende crystals", "Slip in zinc-blende BAs"], "definition": "It's the generalised stacking-fault energy: the excess over the perfect crystal, for each unit of area, as the crystal above a plane slips on that below. Its highest value is the unstable fault energy, and isn't a dislocation's Peierls barrier. On the straight path the atoms and the cell relax only along the normal. Its second half mirrors its first. No atom relaxes along the vector, and the plane keeps its smallest cell, so a lower route may exist. Where the plane has unlike gaps between its layers of atoms, the curve is for one of them, which the structure shows.", "method": "r²SCAN, with plane waves and PAW, in a leaning periodic cell of 18 atoms with no vacuum, and one slip plane in its 22 Å. The learned potential PET-MAD mapped 143 shifts, up to 1.2 Å to either side of the straight path. It found no route over 4% lower, and r²SCAN's top fell by under 2% when it was shaken and freed sideways. The plane waves faded out smoothly about a cutoff of 390 eV, with Gaussian smearing of 0.05 eV, and energies are taken to zero width. It was relaxed on 8×8×1 k-points, and its energy is on 14×14×1. The DFT code's search for lower electronic states ran on each final structure, and included magnetic ones. HSE06, PBEsol and LDA repeated the highest points as single points on r²SCAN's structures, at 300, 300 and 300 eV. The structures were scaled by 0.997 for PBEsol and 0.989 for LDA, which brings the pure host to that functional's own volume. HSE06 took the coarser mesh, and its energies add r²SCAN's change from that to the finer one. There is no spin–orbit coupling, and no vibration or temperature. Neighbours are listed out to 2.53 Å, or to 1.22 times the nearest one's distance if that is more.", "known_errors": "The energy of slip hasn't been checked against measurements. Cells half as long again moved six curves' tops by 0.3% on average. A search on a wider grid, with about four times the points, found no lower unbroken path for any of 20 curves drawn at random.", "geometry_r2SCAN": {"vector_in_the_printed_cells_ang": [0.0, 3.383, 0.0], "its_length_ang": 3.383, "gap_between_the_atomic_planes_ang": 1.196}, "straight_path": {"highest_energy_mJ_per_m2": {"r2SCAN": 5020, "HSE06": 5322, "PBEsol": 4635, "LDA": 4813}, "agreement": "The methods agree on the sign. They span 687, or 14% of their mean size.", "its_share_of_the_vector": 0.5, "steepest_slope_r2SCAN_GPa": 58.9, "curve_r2SCAN": {"share_of_the_vector": [0.083, 0.167, 0.25, 0.333, 0.417, 0.5], "energy_mJ_per_m2": [262, 1047, 2309, 3879, 4817, 5020], "restoring_stress_GPa": [18.68, 36.75, 52.0, 47.21, 15.61, 0.0], "expansion_along_the_normal_ang": [0.01, 0.03, 0.08, 0.25, 0.54, 0.64], "gap_on_the_mesh_eV": [1.4, 1.07, 0.48, 0.0, 0.0, 0.0], "shortest_distance_across_the_plane_ang": ["As–B 2.09", "As–B 2.13", "As–B 2.22", "As–B 2.41", "As–B 2.77", "As–B 2.99"]}, "at_the_highest_point_r2SCAN": {"on_the_coarser_mesh_mJ_per_m2": 5014, "nearest_inequivalent_atoms": [{"element": "As", "height_ang": -3.34, "neighbours_ang": "4 B at 2.077", "bader_charge_e": -0.17}, {"element": "B", "height_ang": -2.14, "neighbours_ang": "2 As at 2.078, 2 As at 2.098", "bader_charge_e": 0.15}, {"element": "As", "height_ang": -0.9, "neighbours_ang": "2 B at 2.098", "bader_charge_e": -0.08}, {"element": "B", "height_ang": 0.9, "neighbours_ang": "2 As at 2.047", "bader_charge_e": 0.05}, {"element": "As", "height_ang": 2.05, "neighbours_ang": "2 B at 2.047, 2 B at 2.089", "bader_charge_e": -0.14}, {"element": "B", "height_ang": 3.28, "neighbours_ang": "2 As at 2.069, 2 As at 2.089", "bader_charge_e": 0.19}], "cell_ang": [[3.383, 0.0, 0.0], [0.0, 3.383, 0.0], [-1.692, 0.0, 22.172]], "atoms_ang": ["B 1.692 1.692 0.236", "As 1.692 0.000 1.436", "B 0.000 0.000 2.628", "As 0.000 1.692 3.828", "B 1.692 1.692 5.020", "As 1.692 0.000 6.224", "B 0.000 0.000 7.432", "As 0.000 1.692 8.672", "B 1.692 0.000 10.465", "As 1.692 1.692 11.619", "B 0.000 1.692 12.844", "As 0.000 0.000 14.035", "B 1.692 0.000 15.234", "As 1.692 1.692 16.428", "B 0.000 1.692 17.623", "As 0.000 0.000 18.821", "B 1.692 0.000 20.016", "As 1.692 1.692 21.214"]}}, "perfect_crystal_r2SCAN": {"space_group": "F-43m (216)", "unstrained_cell_to_which_the_indices_refer": {"a_ang": 4.785, "b_ang": 4.785, "c_ang": 4.785, "alpha": 90.0, "beta": 90.0, "gamma": 90.0}, "bulk_modulus_at_fixed_shape_and_sites_GPa": 141, "unstrained_gap_eV": 1.38, "atoms": [{"element": "B", "neighbours_ang": "4 As at 2.072", "bader_charge_e": 0.21}, {"element": "As", "neighbours_ang": "4 B at 2.072", "bader_charge_e": -0.21}]}, "run_times": ["r²SCAN relaxation of the perfect crystal, in the DFT code (2 atoms): 7 s on 8 vCPUs (AMD EPYC).", "a search of paths of slip on the learned potential PET-MAD (10 atoms): 26 s on 16 vCPUs (AMD EPYC).", "r²SCAN single points of the perfect crystal, in the DFT code (18 atoms): 33 s on 8 vCPUs (AMD EPYC).", "r²SCAN relaxations and single points along a slip, in the DFT code, 2 runs (18 atoms): 256 to 509 s each on 16 vCPUs (AMD EPYC, Intel Xeon).", "HSE06 single points on r²SCAN's structures, in the DFT code (18 atoms): 361 s on 16 vCPUs (Intel Xeon Platinum 8488C).", "PBEsol search for the perfect crystal's volume, in the DFT code (2 atoms): 7 s on 8 vCPUs (AMD EPYC).", "PBEsol single points on r²SCAN's structures, in the DFT code (18 atoms): 58 s on 16 vCPUs (AMD EPYC 9755).", "LDA search for the perfect crystal's volume, in the DFT code (2 atoms): 5 s on 8 vCPUs (Intel Xeon).", "LDA single points on r²SCAN's structures, in the DFT code (18 atoms): 54 s on 16 vCPUs (AMD EPYC)."]}